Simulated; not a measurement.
{"material": "Fm-3m TiN(100) on R-3m RbHoS₂(10-14)", "family": "metals on semiconductors and insulators", "design": {"substrate": "RbHoS2", "film": "TiN", "fit": 1}, "method": "One abrupt interface between two stoichiometric slabs in vacuum, at 0 K, with the film strained to the substrate. Indices are on the axes of each space group's standard setting. Each crystal was relaxed beforehand in r²SCAN+rVV10 in VASP. The learned potential PET-MAD ranked its faces and endings, and with D3 chose the arrangement, and but for magnetic metals and some other magnets set the film's thinning and inner displacements and each slab's far face, which DFT holds as they are. r²SCAN+rVV10 in our DFT code (PAW, 480 eV, dipole correction) relaxed up to 6 Å on each side of the interface, and the same atoms of each slab alone, for up to three pairs of endings. The values are those of the pair with the highest work of separation less the cost of its two cuts, which is the potential's less what the bare slabs gain in DFT. Band edges are those of the unstrained bulk crystals in HSE06, plus any spin–orbit shift from r²SCAN in VASP, lined up by the atoms' potentials in each slab's middle, and followed to the interface along any field there.", "check_against_measurements": {"summary": "The barriers were compared with published measurements on 249 pairs, whatever face was measured and with a pair's two barriers related by its measured gap, and were 0.45 eV off for electrons and 0.53 for holes (root mean square), with the largest misses on wide gaps. Their differences between two substrates under one metal beat predicting none, though for electrons only narrowly without the gaps of over 5 eV, but those between two metals on one substrate didn't: they were 0.44 eV off against 0.38, though 70% of those measured at 0.2 eV or more had the right sign. The works were compared with those of 62 pairs, mostly from liquid drops on ceramics or glass and then raised by 28% (the median by which the solid metals' calculated surface energies exceed their liquids' measured surface tensions), and were 0.76 J/m² too high on average, most of all on nitrides, SiC and diamond, and their differences were worse than predicting none (1.04 against 0.54 J/m²). The dipole is unchecked. Where two metals' barriers were calculated to differ by 0.65 eV or more, the measured difference was typically a third of that, so a ranking of metals is the calculation's, and may not hold in real contacts. The 25 electron barriers that were calculated at 0.6 eV or less, with 1.5 eV or more for holes, were 0.5 eV too low on average. About a fifth of the library was added after this comparison: most of its magnets, ordered alloys and semimetals, every crystal of over 24 atoms, and those with Pr, Nd or a noble gas. Eleven electron barriers with those metals, seven of them Cr's, were then 0.77 eV off, or 0.43 without Cr on BN, which was 2.2 eV too low. Three more were stopped unfinished.", "properties": {"electron barrier": {"bar": "missed, with an error in a change of substrate of 0.63 eV, against a bar of 0.40 and 1.31 for predicting no change", "least_change_taken_as_resolved": "0.65 eV"}, "hole barrier": {"bar": "missed, with an error in a change of substrate of 0.80 eV, against a bar of 0.40 and 1.71 for predicting no change", "least_change_taken_as_resolved": "0.8 eV"}}, "failed": {"a barrier's change between two metals on one substrate": "an error of 0.44 eV, against a bar of 0.40 and 0.38 for predicting no change", "work of separation": "an error in a change of 1.04 J/m², against a bar of 0.45 and 0.54 for predicting no change"}}, "known_limit": "Against measurements of liquid metals on crystals with a gap, this method's works of separation did worse than predicting no change. They are those of ideal, clean faces, and can be many times the measured ones, above all on diamond, SiC and nitrides. Where our DFT code holds a lanthanide's 4f shell in the core, it uses pslibrary's PAW files with an added f projector. That projector was set by agreement with VASP, so a repeat in VASP isn't wholly independent.", "warnings": ["The 4f electrons of Ho are held in the core, as for a trivalent atom, by pslibrary's PAW files with an added f projector that was set by agreement with VASP.", "Nothing tests how far the two crystals would react in time, or whether this interface could be grown. Other faces, endings or oxygen contents can give very different values."], "substrate": {"formula": "RbHoS2", "space_group": "R-3m", "lattice_lengths_A": [4.022, 4.022, 22.815], "face": "(10-14)", "cells_in_the_ending": 1, "outer_planes_before_relaxing": "RbHoS, S at 0.5 Å, RbHoS at 3.1 Å", "on_the_relaxed_bare_face": "each element's outermost atom lies at a depth of 0.0 Å for Rb, 0.1 Å for S and 0.5 Å for Ho", "hse06_gap_eV": 3.16, "r2scan_rvv10_gap_without_spin_orbit_coupling_eV": 2.62, "spin_orbit_coupling_included": true, "bare_ionisation_energy_eV": 5.15, "bare_electron_affinity_eV": 1.99}, "film": {"formula": "TiN", "space_group": "Fm-3m", "lattice_lengths_A": [4.233, 4.233, 4.233], "face": "(100)", "cells_in_the_ending": 1, "outer_planes_before_relaxing": "TiN, TiN at 2.1 Å", "on_the_relaxed_bare_face": "each element's outermost atom lies at a depth of 0.0 Å for N and 0.2 Å for Ti", "note": "The lattice lengths are the unstrained crystal's, and the bare levels the strained film's.", "bare_work_function_eV": 2.82}, "fit": "12 cells of TiN(100) on 3 of RbHoS₂(10-14), with [011] along [20-2-1], in 107.5 Å² and 228 atoms; the film is strained by +0.8% and −0.8% in the plane and +0.2% along its normal", "values": {"electron_barrier_eV": 0.52, "hole_barrier_eV": 2.64, "work_of_separation_J_per_m2": 0.73, "shortest_distance_across_A": 2.47, "interface_dipole_eV": 0.31}, "standard_errors": {}, "definitions": {"electron_barrier_eV": "The substrate's conduction edge less the Fermi level.", "hole_barrier_eV": "The Fermi level less the substrate's valence edge.", "work_of_separation_J_per_m2": "The energy to part the interface into two relaxed slabs, with the film still strained.", "shortest_distance_across_A": "The shortest distance between an atom of the substrate and one of the film.", "interface_dipole_eV": "How far joining raises the film's levels against the substrate's, from where a common vacuum level puts them."}, "search": ["the learned potential PET-MAD, with D3's dispersion, relaxed 32 placings, and has a work of separation of 0.84 J/m² for this one", "RbHoS₂ ends, before relaxing and in one cell of its face, in RbHoS, S at 0.5 Å, RbHoS at 3.1 Å", "TiN ends, before relaxing and in one cell of its face, in TiN, TiN at 2.1 Å", "the potential has no spin, and was given Y in place of Ho"], "other_endings": [], "bonding": "shortest distance across 2.47 Å (N–Ho, the film's atom first); contacts within 1.17 times their covalent radii and 0.7 Å of both atoms' shortest: N–Ho 1.9 per nm² at 2.47–2.48 Å, Ti–S 3.7 per nm² at 2.59–2.86 Å, Ti–Rb 4.6 per nm² at 3.08–3.63 Å, N–Rb 3.7 per nm² at 3.20–3.23 Å, Ti–Ho 1.9 per nm² at 3.42–3.45 Å", "structure": {"cell_A": [[0.0, 8.911, 0.0], [-12.067, 0.0, 0.0], [0.0, 0.0, 44.8]], "symbols": "S Rb Ho S S Rb Ho S S Rb Ho S S Rb Ho S S Rb Ho S S Rb Ho S S Rb Ho S S Rb Ho S S Rb Ho S S Rb Ho S S Rb Ho S S Rb Ho S S Rb Ho S S Rb Ho S S Rb Ho S S Rb Ho S S Rb Ho S S Rb Ho S S Rb Ho S S Rb Ho S S Rb Ho S Ti N Ti N Ti N Ti N Ti N Ti N Ti N Ti N Ti N Ti N Ti N Ti N Ti N Ti N Ti N Ti N Ti N Ti N Ti N Ti N Ti N Ti N Ti N Ti N Ti N Ti N Ti N Ti N Ti N Ti N Ti N Ti N Ti N Ti N Ti N Ti N Ti N Ti N Ti N Ti N Ti N Ti N Ti N Ti N Ti N Ti N Ti N Ti N Ti N Ti N Ti N Ti N Ti N Ti N Ti N Ti N Ti N Ti N Ti N Ti N Ti N Ti N Ti N Ti N Ti N Ti N Ti N Ti N Ti N Ti N Ti N Ti N", "substrate_atoms": 84, "positions_from_the_learned_potential_A": [[-6.03, 0.57, 6.67], [-4.02, 6.81, 6.62], [-4.02, 2.3, 7.11], [-6.03, 4.21, 7.1], [-4.02, 2.39, 9.75], [-6.03, 8.68, 9.85], [-6.03, 4.3, 9.86], [-4.02, 6.14, 10.07], [-6.03, 4.25, 12.64], [-4.02, 1.65, 12.87], [-4.02, 6.1, 12.87], [-6.03, 7.96, 13.1], [-4.02, 6.06, 15.62], [-6.03, 3.46, 15.84], [-6.03, 7.92, 15.84], [-4.02, 0.86, 16.07], [-6.03, 7.88, 18.59], [-4.02, 5.28, 18.82], [-4.02, 0.82, 18.82], [-6.03, 2.68, 19.04], [-4.02, 0.78, 21.62], [-6.05, 7.09, 21.78], [-6.06, 2.63, 21.82], [-4.02, 4.51, 22.02], [-6.08, 2.66, 24.65], [-8.07, 0.04, 24.69], [-4.02, 4.51, 24.67], [-6.12, 6.3, 24.94], [-2.01, 0.57, 6.67], [-12.06, 6.81, 6.62], [-0.0, 2.3, 7.11], [-2.01, 4.21, 7.1], [-12.07, 2.39, 9.75], [-2.01, 8.68, 9.85], [-2.01, 4.3, 9.86], [-0.0, 6.14, 10.07], [-2.01, 4.25, 12.64], [-0.0, 1.65, 12.87], [-0.0, 6.1, 12.87], [-2.01, 7.96, 13.1], [-0.0, 6.06, 15.62], [-2.01, 3.46, 15.84], [-2.01, 7.92, 15.84], [-0.0, 0.86, 16.07], [-2.01, 7.88, 18.59], [-0.0, 5.28, 18.82], [-0.0, 0.82, 18.82], [-2.01, 2.68, 19.04], [-12.06, 0.77, 21.59], [-1.99, 7.09, 21.78], [-1.98, 2.63, 21.81], [-12.05, 4.49, 22.0], [-1.96, 2.66, 24.65], [-4.01, 0.06, 24.73], [-11.99, 4.51, 24.76], [-1.92, 6.3, 24.94], [-10.05, 0.57, 6.67], [-8.04, 6.81, 6.62], [-8.05, 2.3, 7.11], [-10.06, 4.21, 7.1], [-8.04, 2.39, 9.75], [-10.05, 8.68, 9.85], [-10.06, 4.3, 9.86], [-8.05, 6.14, 10.07], [-10.06, 4.25, 12.64], [-8.04, 1.65, 12.87], [-8.04, 6.1, 12.87], [-10.06, 7.96, 13.1], [-8.04, 6.06, 15.62], [-10.06, 3.46, 15.84], [-10.06, 7.92, 15.84], [-8.04, 0.86, 16.07], [-10.06, 7.88, 18.59], [-8.04, 5.28, 18.82], [-8.04, 0.82, 18.82], [-10.06, 2.68, 19.04], [-8.05, 0.77, 21.59], [-10.05, 7.08, 21.73], [-10.06, 2.64, 21.79], [-8.06, 4.49, 22.0], [-10.05, 2.61, 24.67], [-12.04, 0.04, 24.69], [-8.12, 4.51, 24.76], [-10.06, 6.37, 24.86], [-2.51, 1.52, 37.99], [-4.02, 0.04, 38.18], [-4.02, 0.03, 35.99], [-2.51, 1.52, 36.01], [-2.51, 1.52, 33.91], [-4.02, 0.03, 33.88], [-4.02, 0.04, 31.81], [-2.5, 1.52, 31.83], [-2.49, 1.54, 29.74], [-4.02, 0.04, 29.77], [-4.02, 0.04, 27.85], [-2.54, 1.48, 27.59], [-11.56, 1.52, 37.99], [-1.0, 0.04, 38.18], [-1.0, 0.03, 35.99], [-11.56, 1.52, 36.01], [-11.56, 1.52, 33.91], [-1.0, 0.03, 33.88], [-0.99, 0.03, 31.78], [-11.55, 1.52, 31.79], [-11.55, 1.57, 29.65], [-0.98, 0.03, 29.72], [-1.02, 0.03, 27.78], [-11.59, 1.48, 27.5], [-8.54, 1.52, 37.99], [-10.05, 0.04, 38.18], [-10.05, 0.03, 35.99], [-8.54, 1.52, 36.01], [-8.55, 1.52, 33.91], [-10.05, 0.03, 33.88], [-10.05, 0.03, 31.76], [-8.55, 1.52, 31.79], [-8.56, 1.57, 29.65], [-10.05, 0.03, 29.67], [-10.05, 0.03, 27.73], [-8.52, 1.48, 27.5], [-5.53, 1.52, 37.99], [-7.03, 0.04, 38.18], [-7.04, 0.03, 35.99], [-5.53, 1.52, 36.01], [-5.53, 1.52, 33.91], [-7.03, 0.03, 33.88], [-7.05, 0.03, 31.78], [-5.53, 1.52, 31.83], [-5.55, 1.54, 29.74], [-7.05, 0.03, 29.72], [-7.02, 0.03, 27.78], [-5.5, 1.48, 27.6], [-2.51, 4.49, 37.99], [-4.02, 3.01, 38.18], [-4.02, 3.0, 35.99], [-2.51, 4.49, 36.01], [-2.51, 4.49, 33.91], [-4.02, 3.01, 33.88], [-4.02, 3.0, 31.78], [-2.5, 4.49, 31.81], [-2.48, 4.49, 29.68], [-4.02, 3.01, 29.72], [-4.02, 2.98, 27.76], [-2.57, 4.48, 27.54], [-11.56, 4.49, 37.99], [-1.0, 3.01, 38.18], [-1.0, 3.0, 35.99], [-11.56, 4.49, 36.01], [-11.56, 4.49, 33.91], [-1.0, 3.01, 33.88], [-0.99, 3.01, 31.75], [-11.55, 4.49, 31.74], [-11.55, 4.49, 29.51], [-0.99, 3.01, 29.64], [-1.08, 2.96, 27.6], [-11.62, 4.48, 27.28], [-8.54, 4.49, 37.99], [-10.05, 3.01, 38.18], [-10.05, 3.0, 35.99], [-8.54, 4.49, 36.01], [-8.55, 4.49, 33.91], [-10.05, 3.01, 33.88], [-10.05, 3.01, 31.72], [-8.55, 4.49, 31.74], [-8.56, 4.49, 29.51], [-10.05, 3.02, 29.57], [-10.05, 2.95, 27.46], [-8.48, 4.48, 27.28], [-5.53, 4.49, 37.99], [-7.03, 3.01, 38.18], [-7.04, 3.0, 35.99], [-5.53, 4.49, 36.01], [-5.53, 4.49, 33.91], [-7.03, 3.01, 33.88], [-7.05, 3.01, 31.75], [-5.54, 4.49, 31.81], [-5.56, 4.49, 29.68], [-7.05, 3.02, 29.64], [-6.95, 2.96, 27.6], [-5.46, 4.48, 27.55], [-2.51, 7.46, 37.99], [-4.02, 5.98, 38.18], [-4.02, 5.97, 35.99], [-2.51, 7.46, 36.01], [-2.51, 7.46, 33.91], [-4.02, 5.98, 33.88], [-4.02, 5.97, 31.78], [-2.5, 7.46, 31.83], [-2.49, 7.43, 29.75], [-4.02, 5.97, 29.72], [-4.02, 6.0, 27.76], [-2.55, 7.51, 27.64], [-11.56, 7.46, 37.99], [-1.0, 5.98, 38.18], [-1.0, 5.97, 35.99], [-11.56, 7.46, 36.01], [-11.56, 7.46, 33.91], [-1.0, 5.98, 33.88], [-0.99, 5.97, 31.75], [-11.55, 7.45, 31.79], [-11.56, 7.4, 29.65], [-1.0, 5.96, 29.63], [-1.1, 6.01, 27.56], [-11.59, 7.5, 27.52], [-8.54, 7.46, 37.99], [-10.05, 5.98, 38.18], [-10.05, 5.97, 35.99], [-8.54, 7.46, 36.01], [-8.55, 7.46, 33.91], [-10.05, 5.98, 33.88], [-10.06, 5.97, 31.73], [-8.55, 7.45, 31.79], [-8.55, 7.4, 29.65], [-10.05, 5.96, 29.57], [-10.05, 6.03, 27.42], [-8.51, 7.5, 27.52], [-5.53, 7.46, 37.99], [-7.03, 5.98, 38.18], [-7.04, 5.97, 35.99], [-5.53, 7.46, 36.01], [-5.53, 7.46, 33.91], [-7.03, 5.98, 33.88], [-7.05, 5.97, 31.75], [-5.53, 7.46, 31.83], [-5.55, 7.43, 29.75], [-7.04, 5.96, 29.63], [-6.94, 6.01, 27.56], [-5.49, 7.51, 27.64]], "relaxed_positions_A": [[-6.03, 0.57, 6.67], [-4.02, 6.81, 6.62], [-4.02, 2.3, 7.11], [-6.03, 4.21, 7.1], [-4.02, 2.39, 9.75], [-6.03, 8.68, 9.85], [-6.03, 4.3, 9.86], [-4.02, 6.14, 10.07], [-6.03, 4.25, 12.64], [-4.02, 1.65, 12.87], [-4.02, 6.1, 12.87], [-6.03, 7.96, 13.1], [-4.02, 6.06, 15.62], [-6.03, 3.46, 15.84], [-6.03, 7.92, 15.84], [-4.02, 0.86, 16.07], [-6.03, 7.88, 18.59], [-4.02, 5.28, 18.82], [-4.02, 0.82, 18.82], [-6.03, 2.68, 19.04], [-4.02, 0.8, 21.58], [-6.06, 7.09, 21.78], [-6.07, 2.64, 21.81], [-4.02, 4.49, 22.0], [-6.06, 2.67, 24.6], [-8.05, 0.04, 24.67], [-4.02, 4.51, 24.63], [-6.11, 6.28, 24.92], [-2.01, 0.57, 6.67], [-12.06, 6.81, 6.62], [-0.0, 2.3, 7.11], [-2.01, 4.21, 7.1], [-12.07, 2.39, 9.75], [-2.01, 8.68, 9.85], [-2.01, 4.3, 9.86], [-0.0, 6.14, 10.07], [-2.01, 4.25, 12.64], [0.0, 1.65, 12.87], [0.0, 6.1, 12.87], [-2.01, 7.96, 13.1], [0.0, 6.06, 15.62], [-2.01, 3.46, 15.84], [-2.01, 7.92, 15.84], [0.0, 0.86, 16.07], [-2.01, 7.88, 18.59], [0.0, 5.28, 18.82], [0.0, 0.82, 18.82], [-2.01, 2.68, 19.04], [-12.06, 0.79, 21.56], [-1.98, 7.09, 21.78], [-1.97, 2.64, 21.81], [-12.05, 4.48, 22.0], [-1.98, 2.67, 24.6], [-4.02, 0.07, 24.72], [-11.99, 4.51, 24.81], [-1.93, 6.28, 24.92], [-10.05, 0.57, 6.67], [-8.04, 6.81, 6.62], [-8.05, 2.3, 7.11], [-10.06, 4.21, 7.1], [-8.04, 2.39, 9.75], [-10.05, 8.68, 9.85], [-10.06, 4.3, 9.86], [-8.05, 6.14, 10.07], [-10.06, 4.25, 12.64], [-8.04, 1.65, 12.87], [-8.04, 6.1, 12.87], [-10.06, 7.96, 13.1], [-8.04, 6.06, 15.62], [-10.06, 3.46, 15.84], [-10.06, 7.92, 15.84], [-8.04, 0.86, 16.07], [-10.06, 7.88, 18.59], [-8.04, 5.28, 18.82], [-8.04, 0.82, 18.82], [-10.06, 2.68, 19.04], [-8.05, 0.79, 21.56], [-10.06, 7.08, 21.74], [-10.06, 2.66, 21.8], [-8.06, 4.48, 22.0], [-10.05, 2.6, 24.62], [-12.06, 0.04, 24.67], [-8.12, 4.5, 24.81], [-10.05, 6.35, 24.85], [-2.51, 1.51, 37.97], [-4.02, 0.03, 38.15], [-4.02, 0.03, 35.97], [-2.51, 1.51, 35.99], [-2.51, 1.51, 33.89], [-4.02, 0.03, 33.86], [-4.02, 0.03, 31.77], [-2.51, 1.52, 31.81], [-2.5, 1.53, 29.72], [-4.02, 0.03, 29.73], [-4.02, 0.03, 27.8], [-2.54, 1.48, 27.57], [-11.56, 1.51, 37.97], [-1.0, 0.03, 38.15], [-1.0, 0.03, 35.97], [-11.56, 1.51, 35.99], [-11.56, 1.51, 33.89], [-1.0, 0.03, 33.86], [-0.99, 0.03, 31.75], [-11.56, 1.52, 31.77], [-11.56, 1.55, 29.64], [-0.99, 0.03, 29.68], [-1.02, 0.03, 27.75], [-11.59, 1.48, 27.49], [-8.54, 1.51, 37.97], [-10.05, 0.03, 38.15], [-10.05, 0.03, 35.97], [-8.54, 1.51, 35.99], [-8.55, 1.51, 33.89], [-10.05, 0.03, 33.86], [-10.05, 0.03, 31.72], [-8.55, 1.52, 31.77], [-8.55, 1.55, 29.64], [-10.05, 0.02, 29.64], [-10.05, 0.03, 27.7], [-8.52, 1.48, 27.49], [-5.53, 1.51, 37.97], [-7.03, 0.03, 38.15], [-7.04, 0.03, 35.97], [-5.53, 1.51, 35.99], [-5.53, 1.51, 33.89], [-7.03, 0.03, 33.86], [-7.05, 0.03, 31.75], [-5.53, 1.52, 31.81], [-5.54, 1.53, 29.72], [-7.05, 0.03, 29.68], [-7.02, 0.03, 27.75], [-5.5, 1.48, 27.57], [-2.51, 4.48, 37.97], [-4.02, 3.0, 38.15], [-4.02, 3.0, 35.97], [-2.51, 4.48, 35.99], [-2.51, 4.48, 33.89], [-4.02, 3.0, 33.86], [-4.02, 3.0, 31.75], [-2.51, 4.48, 31.78], [-2.49, 4.49, 29.66], [-4.02, 3.01, 29.67], [-4.02, 2.97, 27.72], [-2.57, 4.47, 27.52], [-11.56, 4.48, 37.97], [-1.0, 3.0, 38.15], [-1.0, 3.0, 35.97], [-11.56, 4.48, 35.99], [-11.56, 4.48, 33.89], [-1.0, 3.0, 33.86], [-0.99, 3.0, 31.72], [-11.56, 4.48, 31.73], [-11.55, 4.49, 29.52], [-0.99, 3.01, 29.61], [-1.08, 2.95, 27.59], [-11.63, 4.47, 27.25], [-8.54, 4.48, 37.97], [-10.05, 3.0, 38.15], [-10.05, 3.0, 35.97], [-8.54, 4.48, 35.99], [-8.55, 4.48, 33.89], [-10.05, 3.0, 33.86], [-10.05, 3.0, 31.69], [-8.55, 4.48, 31.73], [-8.55, 4.49, 29.51], [-10.05, 3.01, 29.55], [-10.05, 2.92, 27.46], [-8.48, 4.47, 27.25], [-5.53, 4.48, 37.97], [-7.03, 3.0, 38.15], [-7.04, 3.0, 35.97], [-5.53, 4.48, 35.99], [-5.53, 4.48, 33.89], [-7.03, 3.0, 33.86], [-7.05, 3.0, 31.72], [-5.53, 4.48, 31.78], [-5.55, 4.49, 29.66], [-7.05, 3.01, 29.61], [-6.96, 2.95, 27.59], [-5.47, 4.47, 27.52], [-2.51, 7.45, 37.97], [-4.02, 5.97, 38.15], [-4.02, 5.97, 35.97], [-2.51, 7.45, 35.99], [-2.51, 7.45, 33.89], [-4.02, 5.97, 33.86], [-4.02, 5.97, 31.75], [-2.51, 7.45, 31.81], [-2.5, 7.43, 29.72], [-4.02, 5.96, 29.68], [-4.02, 6.0, 27.71], [-2.55, 7.5, 27.61], [-11.56, 7.45, 37.97], [-1.0, 5.97, 38.15], [-1.0, 5.97, 35.97], [-11.56, 7.45, 35.99], [-11.56, 7.45, 33.89], [-1.0, 5.97, 33.86], [-0.99, 5.96, 31.72], [-11.56, 7.45, 31.77], [-11.56, 7.4, 29.64], [-1.0, 5.96, 29.61], [-1.1, 6.02, 27.54], [-11.6, 7.48, 27.51], [-8.54, 7.45, 37.97], [-10.05, 5.97, 38.15], [-10.05, 5.97, 35.97], [-8.54, 7.45, 35.99], [-8.55, 7.45, 33.89], [-10.05, 5.97, 33.86], [-10.05, 5.96, 31.7], [-8.55, 7.45, 31.77], [-8.55, 7.4, 29.64], [-10.05, 5.96, 29.56], [-10.05, 6.04, 27.42], [-8.51, 7.48, 27.51], [-5.53, 7.45, 37.97], [-7.03, 5.97, 38.15], [-7.04, 5.97, 35.97], [-5.53, 7.45, 35.99], [-5.53, 7.45, 33.89], [-7.03, 5.97, 33.86], [-7.05, 5.96, 31.72], [-5.53, 7.45, 31.81], [-5.54, 7.43, 29.72], [-7.04, 5.96, 29.61], [-6.94, 6.02, 27.54], [-5.49, 7.5, 27.61]], "largest_force_eV_per_A": 0.069}, "run_times": ["structure search with the learned potential PET-MAD and D3 (228 atoms): 164 s on 16 vCPUs (Intel Xeon).", "r²SCAN+rVV10 potentials and edges of a bulk crystal in our DFT code (4 atoms): 5 s on 16 vCPUs (AMD EPYC).", "HSE06 band edges of a bulk crystal in our DFT code (4 atoms): 28 s on 16 vCPUs (Intel Xeon).", "r²SCAN+rVV10 relaxation of a slab in our DFT code, 3 runs (84 to 228 atoms): 67 to 460 s each on 16 vCPUs (AMD EPYC).", "r²SCAN+rVV10 single point of a slab in our DFT code (228 atoms): 724 s on 60 vCPUs (Intel Xeon).", "r²SCAN+rVV10 single point of a slab in our DFT code, 2 runs (84 to 144 atoms): 103 to 230 s each on 16 vCPUs (AMD EPYC)."]}